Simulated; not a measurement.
{"material": "P-3m1 CaMg₂As₂(0001) on I4₁/a CaMoO₄(001)", "family": "junctions of semiconductors and insulators", "design": {"substrate": "CaMoO4", "film": "CaMg2As2", "fit": 1}, "method": "One abrupt interface between two stoichiometric slabs in vacuum, at 0 K, with the film strained to the substrate. Indices are on the axes of each space group's standard setting. Each crystal was relaxed beforehand in r²SCAN+rVV10 in VASP. The learned potential PET-MAD ranked its faces and endings, and with D3 chose the arrangement, and but for magnetic metals and some other magnets set the film's thinning and inner displacements and each slab's far face, which DFT holds as they are. r²SCAN+rVV10 in our DFT code (PAW, 480 eV, dipole correction) relaxed up to 6 Å on each side of the interface, and the same atoms of each slab alone, for up to three pairs of endings. The values are those of the pair with the highest work of separation less the cost of its two cuts, which is the potential's less what the bare slabs gain in DFT. Band edges are those of the unstrained bulk crystals in HSE06, plus any spin–orbit shift from r²SCAN in VASP, lined up by the atoms' potentials in each slab's middle, and followed to the interface along any field there.", "check_against_measurements": {"summary": "The valence offsets were compared with published measurements on 103 pairs, whatever face was measured, and the conduction offsets on 40, many of them derived from measured gaps. They were 0.91 and 0.93 eV off (root mean square). Half of the valence offsets were within 0.38 eV, but 19 missed by over 1 eV, and the worst by 3.9 eV. Sorted afterwards, those with a face that is said to be made neutral by a partly filled plane, or with a warning of a field, did no better than predicting no change, and those with a gap of over 6 eV were about 1.2 eV off. The work and the dipole are unchecked. About a fifth of the library was added after this comparison: most of its magnets, ordered alloys and semimetals, every crystal of over 24 atoms, and those with Pr, Nd or a noble gas.", "properties": {"valence offset": {"bar": "missed, with a mean error in a change of 0.92 eV, against a bar of 0.35 and 1.76 for predicting no change", "least_change_taken_as_resolved": "0.95 eV"}, "conduction offset": {"bar": "missed, with a mean error in a change of 0.70 eV, against a bar of 0.35 and 1.42 for predicting no change", "least_change_taken_as_resolved": "0.95 eV"}}}, "known_limit": "Our DFT code often warns that a k-mesh, which is shifted off Γ, lacks the crystal's symmetry. For 107 bulk crystals with that warning, the HSE06 gaps were within 0.1 eV of VASP's. Its effect on the slabs is untested.", "warnings": ["Nothing tests how far the two crystals would react in time, or whether this interface could be grown. Other faces, endings or oxygen contents can give very different values."], "caution": "Some of these results are doubtful; see the notes after them.", "substrate": {"formula": "CaMoO4", "space_group": "I4_1/a", "lattice_lengths_A": [5.209, 5.209, 11.305], "face": "(001)", "cells_in_the_ending": 1, "outer_planes_before_relaxing": "O₂, CaMo at 1.0 Å, O₂ at 1.9 Å, O₂ at 2.8 Å", "on_the_relaxed_bare_face": "each element's outermost atom lies at a depth of 0.0 Å for O, 1.0 Å for Mo and 1.0 Å for Ca", "hse06_gap_eV": 4.82, "r2scan_rvv10_gap_without_spin_orbit_coupling_eV": 3.75, "spin_orbit_coupling_included": true, "bare_ionisation_energy_eV": 8.49, "bare_electron_affinity_eV": 3.67}, "film": {"formula": "CaMg2As2", "space_group": "P-3m1", "lattice_lengths_A": [4.335, 4.335, 7.099], "face": "(0001)", "cells_in_the_ending": 1, "outer_planes_before_relaxing": "Mg, As at 0.8 Å, Ca at 2.6 Å", "on_the_relaxed_bare_face": "each element's outermost atom lies at a depth of 0.0 Å for Mg, 0.6 Å for As and 2.5 Å for Ca", "note": "The lattice lengths are the unstrained crystal's, and the bare levels the strained film's.", "hse06_gap_eV": 1.84, "r2scan_rvv10_gap_without_spin_orbit_coupling_eV": 1.64, "spin_orbit_coupling_included": true, "bare_ionisation_energy_eV": 3.93, "bare_electron_affinity_eV": 2.09}, "fit": "5 cells of CaMg₂As₂(0001) on 3 of CaMoO₄(001), with [1-100] along [110], in 81.4 Å² and 201 atoms; the film is strained by +1.9% and −1.9% in the plane and +0.1% along its normal", "values": {"valence_offset_eV": 4.47, "conduction_offset_eV": 1.49, "work_of_separation_J_per_m2": 0.77, "shortest_distance_across_A": 2.01, "interface_dipole_eV": -0.09, "alignment": "staggered (type II), with the lower conduction edge in CaMoO₄ and the higher valence edge in CaMg₂As₂"}, "standard_errors": {"valence_offset_eV": 0.2, "conduction_offset_eV": 0.2, "interface_dipole_eV": 0.2}, "definitions": {"valence_offset_eV": "The film's valence edge less the substrate's.", "conduction_offset_eV": "The film's conduction edge less the substrate's.", "work_of_separation_J_per_m2": "The energy to part the interface into two relaxed slabs, with the film still strained.", "shortest_distance_across_A": "The shortest distance between an atom of the substrate and one of the film.", "interface_dipole_eV": "How far joining raises the film's levels against the substrate's, from where a common vacuum level puts them.", "standard_errors": "Rough allowances for tied endings, a field in a slab, charge in r²SCAN's bands or a semimetal's gap on the k-mesh. They aren't statistical, and leave out the method's own error."}, "search": ["the learned potential PET-MAD, with D3's dispersion, relaxed 32 placings, and has a work of separation of 0.98 J/m² for this one", "CaMoO₄ ends, before relaxing and in one cell of its face, in O₂, CaMo at 1.0 Å, O₂ at 1.9 Å, O₂ at 2.8 Å", "CaMg₂As₂ ends, before relaxing and in one cell of its face, in Mg, As at 0.8 Å, Ca at 2.6 Å"], "other_endings": [], "bonding": "shortest distance across 2.01 Å (Mg–O, the film's atom first); contacts within 1.17 times their covalent radii and 0.7 Å of both atoms' shortest: Mg–O 6.1 per nm² at 2.01–2.16 Å, As–Ca 1.2 per nm² at 3.32 Å", "structure": {"cell_A": [[5.209, 5.209, 0.0], [-10.418, 5.209, 0.0], [0.0, 0.0, 53.76]], "symbols": "O O Ca Mo O O O O Ca Mo O O O O Ca Mo O O O O Ca Mo O O O O Ca Mo O O O O Ca Mo O O O O Ca Mo O O O O Ca Mo O O O O Ca Mo O O O O Ca Mo O O O O Ca Mo O O O O Ca Mo O O O O Ca Mo O O O O Ca Mo O O O O Ca Mo O O O O Ca Mo O O O O Ca Mo O O O O Ca Mo O O O O Ca Mo O O O O Ca Mo O O O O Ca Mo O O Mg As Ca As Mg Mg As Ca As Mg Mg As Ca As Mg Mg As Ca As Mg Mg As Ca As Mg Mg As Ca As Mg Mg As Ca As Mg Mg As Ca As Mg Mg As Ca As Mg Mg As Ca As Mg Mg As Ca As Mg Mg As Ca As Mg Mg As Ca As Mg Mg As Ca As Mg Mg As Ca As Mg", "substrate_atoms": 126, "positions_from_the_learned_potential_A": [[-4.33, 9.27, 6.93], [-0.88, 6.37, 6.93], [-2.61, 7.81, 7.95], [-5.21, 5.21, 7.9], [-6.5, 4.32, 8.8], [-3.93, 6.1, 8.8], [-3.95, 8.66, 9.74], [-1.25, 6.97, 9.74], [-2.61, 5.21, 10.68], [-5.21, 7.81, 10.68], [-6.01, 3.85, 11.65], [-4.41, 6.57, 11.65], [-1.81, 6.55, 12.56], [-3.4, 9.08, 12.56], [-5.21, 5.21, 13.53], [-2.6, 7.81, 13.53], [-3.87, 7.01, 14.5], [-6.55, 3.4, 14.5], [-1.34, 6.01, 15.39], [-3.87, 9.62, 15.39], [-5.21, 7.81, 16.36], [-2.6, 5.21, 16.36], [-3.4, 6.47, 17.33], [-7.01, 3.95, 17.33], [-4.41, 9.16, 18.22], [-0.8, 6.47, 18.22], [-2.6, 7.81, 19.18], [-5.21, 5.21, 19.18], [-6.47, 4.41, 20.15], [-3.95, 6.01, 20.15], [-3.94, 8.61, 21.11], [-1.26, 7.01, 21.12], [-2.61, 5.21, 21.97], [-5.19, 7.8, 22.06], [-6.07, 3.86, 23.05], [-4.34, 6.55, 23.05], [-1.62, 6.58, 23.93], [-3.58, 9.01, 23.93], [-5.24, 5.25, 24.8], [-2.59, 7.8, 24.79], [-3.56, 6.74, 25.86], [-6.83, 3.67, 25.83], [0.88, 4.06, 6.93], [-6.09, 6.37, 6.93], [2.6, 2.6, 7.95], [-0.0, 0.0, 7.9], [3.92, 4.32, 8.8], [-9.14, 6.1, 8.8], [1.26, 3.45, 9.74], [-6.46, 6.97, 9.74], [-7.82, 5.21, 10.68], [-0.0, 2.6, 10.68], [-6.01, 9.06, 11.65], [0.8, 1.36, 11.65], [-7.01, 6.55, 12.56], [1.81, 3.87, 12.56], [0.0, 0.0, 13.53], [2.6, 2.6, 13.53], [1.34, 1.81, 14.5], [-6.55, 8.61, 14.5], [-6.55, 6.01, 15.39], [1.34, 4.41, 15.39], [0.0, 2.6, 16.36], [-7.81, 5.21, 16.36], [-8.61, 6.47, 17.33], [3.4, 3.95, 17.33], [0.8, 3.95, 18.22], [-6.01, 6.47, 18.22], [2.6, 2.6, 19.18], [0.0, 0.0, 19.18], [3.95, 4.41, 20.15], [-9.16, 6.01, 20.15], [1.25, 3.41, 21.06], [-6.45, 7.0, 21.12], [-7.82, 5.21, 21.96], [-0.0, 2.61, 22.01], [-6.08, 9.02, 23.01], [0.84, 1.37, 23.0], [-7.01, 6.46, 23.95], [1.75, 3.95, 23.8], [0.01, 0.03, 24.83], [2.57, 2.65, 24.71], [1.3, 1.99, 25.71], [-6.63, 8.69, 25.72], [-4.33, 4.06, 6.93], [-0.88, 1.16, 6.93], [-2.61, 2.6, 7.95], [-0.0, 5.21, 7.9], [-1.29, 4.32, 8.8], [1.28, 6.1, 8.8], [-3.95, 3.45, 9.74], [-1.25, 1.76, 9.74], [2.6, 5.21, 10.68], [-0.0, 7.81, 10.68], [-0.8, 3.85, 11.65], [0.8, 6.57, 11.65], [-1.81, 1.34, 12.56], [-3.4, 3.87, 12.56], [0.0, 5.21, 13.53], [-2.6, 2.6, 13.53], [1.34, 7.01, 14.5], [-1.34, 3.4, 14.5], [-1.34, 0.8, 15.39], [-3.87, 4.41, 15.39], [-5.21, 2.6, 16.36], [2.6, 5.21, 16.36], [1.81, 6.47, 17.33], [-1.81, 3.95, 17.33], [-4.41, 3.95, 18.22], [-0.8, 1.26, 18.22], [-2.6, 2.6, 19.18], [0.0, 5.21, 19.18], [-1.26, 4.41, 20.15], [1.26, 6.01, 20.15], [-3.96, 3.42, 21.14], [-1.26, 1.8, 21.08], [2.61, 5.21, 21.93], [-5.22, 2.61, 22.07], [-0.87, 3.83, 23.0], [0.88, 6.61, 23.03], [-1.8, 1.24, 23.91], [-3.4, 3.95, 24.04], [0.04, 5.13, 24.76], [-2.61, 2.55, 24.8], [1.33, 6.96, 25.79], [-1.26, 3.21, 25.77], [-5.8, 6.43, 46.83], [-3.39, 5.71, 46.22], [-5.1, 3.99, 44.38], [-5.79, 6.43, 42.63], [-3.38, 5.72, 41.81], [-5.79, 6.44, 39.91], [-3.38, 5.72, 39.09], [-5.11, 3.99, 37.31], [-5.79, 6.43, 35.52], [-3.38, 5.72, 34.7], [-5.79, 6.44, 32.8], [-3.38, 5.73, 32.05], [-5.08, 4.04, 30.28], [-5.82, 6.36, 28.43], [-3.33, 5.86, 27.77], [1.5, 4.34, 46.83], [-6.51, 8.84, 46.22], [-8.23, 7.12, 44.38], [1.5, 4.35, 42.63], [-6.51, 8.84, 41.81], [1.5, 4.35, 39.91], [-6.5, 8.85, 39.09], [-8.23, 7.12, 37.31], [1.5, 4.35, 35.52], [-6.51, 8.84, 34.7], [1.5, 4.35, 32.8], [-6.51, 8.84, 31.99], [-8.27, 7.08, 30.13], [1.44, 4.4, 28.39], [-6.55, 8.79, 27.72], [-9.96, 5.39, 46.83], [-7.55, 4.67, 46.22], [-4.06, 8.16, 44.38], [-9.96, 5.39, 42.63], [-7.55, 4.67, 41.81], [-9.96, 5.39, 39.91], [-7.54, 4.68, 39.09], [-4.06, 8.16, 37.31], [-9.96, 5.39, 35.52], [-7.55, 4.67, 34.7], [-9.96, 5.39, 32.8], [-7.56, 4.69, 32.02], [-4.1, 8.17, 30.22], [-9.95, 5.34, 28.25], [-7.44, 4.49, 27.7], [-1.63, 7.47, 46.83], [0.78, 6.75, 46.22], [-0.93, 5.04, 44.38], [-1.63, 7.47, 42.63], [0.79, 6.76, 41.81], [-1.62, 7.48, 39.91], [0.79, 6.76, 39.09], [-0.94, 5.03, 37.31], [-1.63, 7.47, 35.52], [0.79, 6.76, 34.7], [-1.62, 7.48, 32.8], [0.8, 6.76, 32.04], [-0.88, 5.01, 30.26], [-1.57, 7.44, 28.78], [0.84, 6.9, 27.79], [-2.67, 3.3, 46.83], [-0.26, 2.59, 46.22], [3.23, 6.08, 44.38], [-2.67, 3.3, 42.63], [-0.26, 2.59, 41.81], [-2.66, 3.31, 39.91], [-0.25, 2.6, 39.09], [3.23, 6.08, 37.31], [-2.67, 3.31, 35.52], [-0.26, 2.59, 34.7], [-2.66, 3.31, 32.8], [-0.24, 2.58, 32.01], [3.24, 6.09, 30.16], [-2.67, 3.4, 28.66], [-0.28, 2.65, 27.53]], "relaxed_positions_A": [[-4.33, 9.27, 6.93], [-0.88, 6.37, 6.93], [-2.61, 7.81, 7.95], [-5.21, 5.21, 7.9], [-6.5, 4.32, 8.8], [-3.93, 6.1, 8.8], [-3.95, 8.66, 9.74], [-1.25, 6.97, 9.74], [-2.61, 5.21, 10.68], [-5.21, 7.81, 10.68], [-6.01, 3.85, 11.65], [-4.41, 6.57, 11.65], [-1.81, 6.55, 12.56], [-3.4, 9.08, 12.56], [-5.21, 5.21, 13.53], [-2.6, 7.81, 13.53], [-3.87, 7.01, 14.5], [-6.55, 3.4, 14.5], [-1.34, 6.01, 15.39], [-3.87, 9.62, 15.39], [-5.21, 7.81, 16.36], [-2.6, 5.21, 16.36], [-3.4, 6.47, 17.33], [-7.01, 3.95, 17.33], [-4.41, 9.16, 18.22], [-0.8, 6.47, 18.22], [-2.6, 7.81, 19.18], [-5.21, 5.21, 19.18], [-6.47, 4.41, 20.15], [-3.95, 6.01, 20.15], [-3.96, 8.61, 21.07], [-1.24, 7.01, 21.07], [-2.61, 5.21, 22.02], [-5.19, 7.8, 22.05], [-6.07, 3.87, 23.02], [-4.35, 6.55, 23.02], [-1.6, 6.57, 23.84], [-3.59, 9.03, 23.86], [-5.23, 5.26, 24.84], [-2.58, 7.8, 24.72], [-3.52, 6.76, 25.81], [-6.82, 3.63, 25.79], [0.88, 4.06, 6.93], [-6.09, 6.37, 6.93], [2.6, 2.6, 7.95], [-0.0, 0.0, 7.9], [3.92, 4.32, 8.8], [-9.14, 6.1, 8.8], [1.26, 3.45, 9.74], [-6.46, 6.97, 9.74], [-7.82, 5.21, 10.68], [0.0, 2.6, 10.68], [-6.01, 9.06, 11.65], [0.8, 1.36, 11.65], [-7.01, 6.55, 12.56], [1.81, 3.87, 12.56], [0.0, 0.0, 13.53], [2.6, 2.6, 13.53], [1.34, 1.81, 14.5], [-6.55, 8.61, 14.5], [-6.55, 6.01, 15.39], [1.34, 4.41, 15.39], [0.0, 2.6, 16.36], [-7.81, 5.21, 16.36], [-8.61, 6.47, 17.33], [3.4, 3.95, 17.33], [0.8, 3.95, 18.22], [-6.01, 6.47, 18.22], [2.6, 2.6, 19.18], [0.0, 0.0, 19.18], [3.95, 4.41, 20.15], [-9.16, 6.01, 20.15], [1.24, 3.42, 21.01], [-6.44, 7.0, 21.07], [-7.82, 5.2, 22.01], [0.0, 2.61, 22.0], [-6.1, 9.02, 22.99], [0.84, 1.36, 22.96], [-7.0, 6.48, 23.9], [1.71, 3.93, 23.72], [0.02, 0.04, 24.85], [2.57, 2.66, 24.66], [1.31, 2.0, 25.66], [-6.68, 8.74, 25.68], [-4.33, 4.06, 6.93], [-0.88, 1.16, 6.93], [-2.61, 2.6, 7.95], [-0.0, 5.21, 7.9], [-1.29, 4.32, 8.8], [1.28, 6.1, 8.8], [-3.95, 3.45, 9.74], [-1.25, 1.76, 9.74], [2.6, 5.21, 10.68], [0.0, 7.81, 10.68], [-0.8, 3.85, 11.65], [0.8, 6.57, 11.65], [-1.81, 1.34, 12.56], [-3.4, 3.87, 12.56], [0.0, 5.21, 13.53], [-2.6, 2.6, 13.53], [1.34, 7.01, 14.5], [-1.34, 3.4, 14.5], [-1.34, 0.8, 15.39], [-3.87, 4.41, 15.39], [-5.21, 2.6, 16.36], [2.6, 5.21, 16.36], [1.81, 6.47, 17.33], [-1.81, 3.95, 17.33], [-4.41, 3.95, 18.22], [-0.8, 1.26, 18.22], [-2.6, 2.6, 19.18], [0.0, 5.21, 19.18], [-1.26, 4.41, 20.15], [1.26, 6.01, 20.15], [-3.98, 3.42, 21.08], [-1.25, 1.8, 21.03], [2.62, 5.22, 21.97], [-5.22, 2.61, 22.06], [-0.88, 3.82, 22.99], [0.91, 6.62, 23.01], [-1.76, 1.23, 23.86], [-3.45, 3.96, 23.94], [0.04, 5.15, 24.77], [-2.62, 2.55, 24.71], [1.38, 6.98, 25.77], [-1.35, 3.23, 25.75], [-5.79, 6.43, 46.85], [-3.38, 5.71, 46.23], [-5.1, 3.99, 44.39], [-5.79, 6.43, 42.64], [-3.38, 5.72, 41.82], [-5.79, 6.44, 39.92], [-3.38, 5.72, 39.1], [-5.1, 3.99, 37.32], [-5.79, 6.43, 35.54], [-3.38, 5.72, 34.72], [-5.79, 6.44, 32.82], [-3.38, 5.73, 32.04], [-5.09, 4.04, 30.27], [-5.82, 6.35, 28.33], [-3.32, 5.85, 27.76], [1.5, 4.35, 46.85], [-6.51, 8.84, 46.23], [-8.22, 7.12, 44.39], [1.5, 4.35, 42.64], [-6.5, 8.84, 41.82], [1.51, 4.35, 39.92], [-6.5, 8.85, 39.1], [-8.23, 7.12, 37.32], [1.5, 4.35, 35.54], [-6.5, 8.84, 34.72], [1.51, 4.35, 32.82], [-6.51, 8.84, 31.97], [-8.28, 7.08, 30.14], [1.44, 4.39, 28.35], [-6.57, 8.78, 27.69], [-9.96, 5.39, 46.85], [-7.55, 4.67, 46.23], [-4.06, 8.16, 44.39], [-9.96, 5.39, 42.64], [-7.55, 4.67, 41.82], [-9.95, 5.39, 39.92], [-7.54, 4.68, 39.1], [-4.06, 8.16, 37.32], [-9.96, 5.39, 35.54], [-7.55, 4.67, 34.72], [-9.95, 5.39, 32.82], [-7.56, 4.69, 32.0], [-4.09, 8.15, 30.22], [-9.96, 5.34, 28.15], [-7.46, 4.48, 27.65], [-1.63, 7.47, 46.85], [0.78, 6.75, 46.23], [-0.93, 5.04, 44.39], [-1.62, 7.47, 42.64], [0.79, 6.76, 41.82], [-1.62, 7.48, 39.92], [0.79, 6.76, 39.1], [-0.94, 5.03, 37.32], [-1.62, 7.47, 35.54], [0.79, 6.76, 34.72], [-1.62, 7.48, 32.82], [0.8, 6.76, 32.03], [-0.88, 5.01, 30.27], [-1.55, 7.42, 28.69], [0.87, 6.89, 27.77], [-2.67, 3.3, 46.85], [-0.26, 2.59, 46.23], [3.24, 6.08, 44.39], [-2.67, 3.3, 42.64], [-0.25, 2.59, 41.82], [-2.66, 3.31, 39.92], [-0.25, 2.6, 39.1], [3.23, 6.08, 37.32], [-2.66, 3.31, 35.54], [-0.25, 2.59, 34.72], [-2.66, 3.31, 32.82], [-0.24, 2.58, 32.0], [3.23, 6.08, 30.18], [-2.66, 3.41, 28.63], [-0.3, 2.66, 27.52]], "largest_force_eV_per_A": 0.04}, "notes_on_the_results": {"warnings": ["In r²SCAN's narrower gaps the two crystals' bands overlap, so charge that passes between them may make the offsets too small."]}, "run_times": ["structure search with the learned potential PET-MAD and D3 (201 atoms): 382 s on 16 vCPUs (AMD EPYC).", "r²SCAN+rVV10 potentials and edges of a bulk crystal in our DFT code, 2 runs (5 to 12 atoms): 6 to 8 s each on 16 vCPUs (AMD EPYC).", "HSE06 band edges of a bulk crystal in our DFT code, 2 runs (5 to 12 atoms): 8 to 10 s each on 16 vCPUs (AMD EPYC).", "r²SCAN+rVV10 relaxation of a slab in our DFT code, 3 runs (75 to 201 atoms): 51 to 666 s each on 16 vCPUs (AMD EPYC, Intel Xeon).", "r²SCAN+rVV10 single point of a slab in our DFT code, 3 runs (75 to 201 atoms): 40 to 523 s each on 16 vCPUs (AMD EPYC, Intel Xeon)."]}